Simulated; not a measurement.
{"film": "amorphous In–Ga–Zn oxide (In:Ga:Zn = 5:1:3)", "defect": "one H in an oxygen vacancy", "series": "Single H atoms in oxygen vacancies in amorphous In–Ga–Zn oxide (In:Ga:Zn = 5:1:3), from site to site", "method": "Plane-wave PAW DFT in our DFT code, at the one k-point (¼, ¼, ¼) and at the film's own fixed lattice. r²SCAN found the structures, with the middle of a smooth cutoff at 330 eV in the searches and then at 540 eV. HSE06, DD-PBE0 and HISS are single points at those structures, at 510 eV. DD-PBE0 has 1/ε∞ = 0.255 of exact exchange, by the film's calculated ε∞, and HISS is a double range-separated hybrid. An even number of electrons was relaxed without spin, and then tested for a lower magnetic state in r²SCAN, but in the hybrids only at saddles with a narrow gap. \"HSE06, relaxed\" is no single point, but has each structure converged again in HSE06. At each charge DFT relaxed starting structures about the site, and for a full shell that stayed there a learned potential proposed more. The lowest form at the site was taken, which needn't be the lowest in the cell. Where hops were searched, it then settled, step by step, into any lower minimum that it reaches with its electrons kept, either over less than 0.2 eV or, if that minimum is no hop away, by a way no higher than its lowest hop. Values are for the settled form unless they say otherwise. Only forms with the H on metal were searched, and a hydroxyl beside trapped electrons may lie lower. Further electrons count as the defect's if a metal within 4.2 Å of the H has a good share of them, so their trap may be a new bond beside it. Some starts at −1 moved metals or an O by 1 to 3 Å to make room for one, and how fast such a form arises is unknown. The learned potential followed up only the first round of those starts, and only where that gave a new or lower form. A hop moves an O or H by over 1.5 Å to another site, or changes what an H is bonded to. It keeps any trapped electrons at every minimum and saddle on its way, and in r²SCAN has a barrier back of at least 0.15 eV. Its barrier is r²SCAN's highest saddle over the start, with no zero-point energy or correction for images. Where it has several, those within 0.1 eV of that one were tested too, and some lower ones, as where its prefactor is large. Its rate adds the waiting time over any of them that lengthens the wait by a quarter or more in some method. An untested one may still be the slowest. A rate is along that one way, and counts no time in any minimum but the start. A hop's end may fall further. A single hop may be undone, so these aren't the activation energies of diffusion. Climbing-image nudged elastic bands (NEBs) ran towards the likeliest neighbouring minima. A saddle was sought at each hump, and any that converged was relaxed down both sides, until saddles, or NEBs with no hump, joined the two ends, or a few rounds had run. The lowest hops found are given, with each sort of end in turn. Rates are from harmonic transition-state theory with quantum modes and no thermal expansion, times Skodje and Truhlar's tunnelling factor for a parabolic barrier. A prefactor is one saddle's rate divided by exp(−barrier/kT), so it includes the zero-point energy, which the barrier leaves out. Every method's rate has r²SCAN's prefactor, in which any other mode within 15 cm⁻¹ of zero counts as 15. The modes are the whole cell's, at the lower cutoff. Structures and charges are r²SCAN's. In, Ga and Zn count as bonded to O within 2.65, 2.35 and 2.5 Å, and to H within 2.45, 2.2 and 2.25. A bond to O is broken or made if it passes that by 0.15 Å on both sides. Coordinates are in Å from the O, the vacant site, the H or the middle of two H.", "film's_making": "The film is modelled by 6 cubic, periodic and stoichiometric cells of 168 atoms, with no surface and no hydrogen of their own. A learned potential cooled each from a melt, at 10 K/ps from 1,900 to 700 K, at no pressure. 2 more of this film's cells were dropped for beginning to crystallise. r²SCAN relaxed the cells to zero pressure, though a cube keeps a shear stress of about 1 GPa, and aged them: it put a vacancy (neutral, and +2) or a proton at each O, or a hydride beside each metal atom, relaxed, undid that and relaxed again, and kept any form that was over 0.04 eV lower with no O–O or metal–metal bond. A wider search can still find lower ones. A sputtered or ALD film isn't made so, and its structure may differ.", "known_errors": "At 34 sites r²SCAN's search was repeated with twice the effort and another seed. Of their 50 lowest barriers, 37 stayed within 0.05 eV. The rest moved by a median of 24%, and three several-fold, mostly as the defect began in another form. At the full cutoff and with opposite finite differences, 12 hops' r²SCAN prefactors moved by 0.08 of a decade (root mean square; 20%), but the harmonic approximation itself wasn't tested. Converged again in cells eight times as large, in r²SCAN at the lower cutoff, 61 barriers moved by 0.10 eV (root mean square; 12% of their mean), and most where the defect rearranges the film widely. Nine more had saddles whose filled level lay over r²SCAN's conduction edge or within 0.3 eV of it, and at least four of those ionised. Even with their electrons kept at the defect, the nine fell by 25% on average (17% in HSE06 at those structures), and two by over 75%. At the same structures, 31 r²SCAN barriers differed in VASP by 0.05 eV (root mean square; 6%). Against the RPA at the same structures, 36 barriers of defects with H were on average 12% lower in r²SCAN, and 7 to 8% in HSE06 and DD-PBE0, while HISS's scattered by 12%. For 24 of bare vacancies, the root mean square difference was 5% in HSE06 and DD-PBE0, 10% in r²SCAN and 14% in HISS.", "lab_check": "We found no measured barrier or rate that is known to be this defect's, so these values are unchecked. Models of films' anneals and transistors' drift that were built on like calculations have missed their tests against measurements.", "cell": {"atoms": "In40 Ga8 Zn24 O96", "side_Å": 12.89, "film's_density_g/cm³": 6.31}, "site": "cell 6, site 78 (In3Zn), an O that was chosen at random, apart from its cell's others", "charges": [{"charge": "+1", "start": {"vacant_O_site_in_the_perfect_film": {"its_metals_(and_how_many_O_each_has)": "Zn at 1.90 Å (4 O), In at 2.14 Å (6 O), In at 2.18 Å (6 O), In at 2.36 Å (5 O)", "Bader_charge_e": -1.28, "electron's_potential_energy_over_the_mean_at_O_eV": 0.09}, "hydrogen_is": "H on metal", "hydrogen": [{"nearest_O_Å": 2.582, "its_metals": "Zn at 1.62 Å (3 O), In at 2.00 Å (5 O), In at 2.44 Å (5 O)", "Bader_charge_e": -0.46}]}, "search": "36 relaxations at neighbouring places, 29 NEBs and 29 saddles", "ionising": "It can give electrons to the conduction band, as it becomes a hydroxyl. In r²SCAN the lowest such way found has its top 1.40 eV over the start. That is only an upper bound, and has no rate, since the band lies well over its true edge at this k-point.", "hops": [{"hop": "from H on metal to a hydroxyl", "saddles_on_the_way": 1, "H_moves_Å": [2.87], "film's_change": {"furthest_move": "Zn by 0.80 Å", "move_over_0.5_Å": "2 Zn", "bonds_broken": "1 In–O and 2 Zn–O", "bonds_made": "2 Zn–O"}, "saddle": {"its_unstable_mode_moves_most": "H", "hydrogen": [{"nearest_O_Å": 1.445, "next_O_Å": 2.39, "between_those_O_Å": 2.83, "nearest_O's_metals": "In at 2.12 Å (6 O), In at 2.15 Å (5 O), Zn at 2.17 Å (4 O)", "its_metals": "Zn at 1.66 Å (3 O), In at 2.18 Å (5 O), In at 2.38 Å (5 O)", "Bader_charge_e": -0.06}], "atoms_within_3.5_Å_of_the_moving_H_xyz": "H 0.00 0.00 0.00; O -0.79 0.90 -0.81; Zn 1.64 0.02 0.29; In -1.22 -1.12 -1.42; In -0.21 -1.41 1.91; O 1.10 1.83 1.08; In -1.11 2.02 0.96; O -1.88 -1.62 0.56; O 2.02 0.96 -1.47; O -1.32 0.41 2.53; O 0.51 -1.13 -2.83; Zn 0.72 0.80 -2.95; Zn 2.29 2.59 -0.25", "imaginary_wavenumber_cm⁻¹": 1273}, "end": {"hydrogen_is": "a hydroxyl", "hydrogen": [{"nearest_O_Å": 0.978, "next_O_Å": 1.83, "between_those_O_Å": 2.76, "nearest_O's_metals": "Zn at 2.11 Å (4 O), In at 2.15 Å (6 O), In at 2.25 Å (5 O)", "Bader_charge_e": 0.59}], "trapped_electrons": {"of_the_highest_filled_level": "Zn with 3 O has 20% (and gains 0.50 e), In with 5 O has 13% (and gains 0.40 e)", "closest_of_those_metals": "Zn–In at 2.73 Å, against 3.19 in the perfect film"}}, "end_over_the_start_eV": {"r²SCAN": -0.19, "HSE06": -0.18, "DD-PBE0": -0.15, "HISS": 0.15, "HSE06, relaxed": -0.18}, "barrier_eV": {"r²SCAN": 1.34, "HSE06": 1.43, "DD-PBE0": 1.46, "HISS": 1.73, "HSE06, relaxed": 1.44}, "barrier's_range_across_methods": {"eV": 0.39, "percent_of_their_mean": 26}, "zero-point_change_eV": -0.07, "rates": {"100 °C": {"prefactor_THz": 180.0, "log10_of_the_rate_per_second": {"r²SCAN": -3.8, "HSE06": -5.1, "DD-PBE0": -5.5, "HISS": -9.0, "HSE06, relaxed": -5.1}, "range_in_decades": 5.2, "H's_rate_over_D's": 3.5}, "250 °C": {"prefactor_THz": 63.0, "log10_of_the_rate_per_second": {"r²SCAN": 0.9, "HSE06": 0.0, "DD-PBE0": -0.3, "HISS": -2.8, "HSE06, relaxed": 0.0}, "range_in_decades": 3.7, "H's_rate_over_D's": 2.0}, "400 °C": {"prefactor_THz": 43.0, "log10_of_the_rate_per_second": {"r²SCAN": 3.6, "HSE06": 2.9, "DD-PBE0": 2.7, "HISS": 0.7, "HSE06, relaxed": 2.9}, "range_in_decades": 2.9, "H's_rate_over_D's": 1.7}}}, {"hop": "from H on metal to a hydroxyl", "saddles_on_the_way": 1, "H_moves_Å": [2.72], "film's_change": {"furthest_move": "O by 0.36 Å", "bonds_broken": "1 In–O"}, "saddle": {"its_unstable_mode_moves_most": "H", "hydrogen": [{"nearest_O_Å": 1.489, "its_metals": "Zn at 1.76 Å (3 O)", "Bader_charge_e": -0.03}], "atoms_within_3.5_Å_of_the_moving_H_xyz": "H 0.00 0.00 0.00; O 0.76 -1.02 -0.77; Zn 0.29 1.57 0.73; Zn 2.16 -0.77 0.42; In -2.35 0.56 -0.74; In -0.65 -2.47 -0.48; O -0.73 0.65 -2.48; O 2.16 1.03 1.42; O -0.85 -2.09 1.73; O 0.85 2.64 -0.88; In -1.42 0.11 2.60; O -2.31 -1.47 -1.43; O -3.08 0.05 1.21; Zn -0.70 2.53 -2.04; O -2.00 2.66 -0.42", "imaginary_wavenumber_cm⁻¹": 1217}, "end": {"hydrogen_is": "a hydroxyl", "hydrogen": [{"nearest_O_Å": 1.041, "next_O_Å": 1.51, "between_those_O_Å": 2.53, "nearest_O's_metals": "Zn at 1.89 Å (4 O), In at 2.13 Å (5 O), In at 2.46 Å (6 O)", "Bader_charge_e": 0.63}], "trapped_electrons": {"of_the_highest_filled_level": "Zn with 3 O has 18% (and gains 0.45 e), In with 5 O has 14% (and gains 0.44 e)", "closest_of_those_metals": "Zn–In at 2.75 Å, against 3.19 in the perfect film"}}, "end_over_the_start_eV": {"r²SCAN": -0.32, "HSE06": -0.37, "DD-PBE0": -0.33, "HISS": -0.06, "HSE06, relaxed": -0.37}, "barrier_eV": {"r²SCAN": 1.35, "HSE06": 1.49, "DD-PBE0": 1.52, "HISS": 1.84, "HSE06, relaxed": 1.49}, "barrier's_range_across_methods": {"eV": 0.5, "percent_of_their_mean": 32}, "zero-point_change_eV": -0.11, "rates": {"100 °C": {"prefactor_THz": 3800.0, "log10_of_the_rate_per_second": {"r²SCAN": -2.6, "HSE06": -4.6, "DD-PBE0": -5.0, "HISS": -9.3, "HSE06, relaxed": -4.5}, "range_in_decades": 6.7, "H's_rate_over_D's": 3.8}, "250 °C": {"prefactor_THz": 1200.0, "log10_of_the_rate_per_second": {"r²SCAN": 2.1, "HSE06": 0.7, "DD-PBE0": 0.4, "HISS": -2.7, "HSE06, relaxed": 0.7}, "range_in_decades": 4.8, "H's_rate_over_D's": 2.2}, "400 °C": {"prefactor_THz": 730.0, "log10_of_the_rate_per_second": {"r²SCAN": 4.8, "HSE06": 3.7, "DD-PBE0": 3.5, "HISS": 1.1, "HSE06, relaxed": 3.7}, "range_in_decades": 3.7, "H's_rate_over_D's": 1.8}}}, {"hop": "from H on metal to a hydroxyl", "saddles_on_the_way": 1, "H_moves_Å": [2.77], "film's_change": {"furthest_move": "Zn by 0.46 Å", "bonds_broken": "1 In–O"}, "saddle": {"its_unstable_mode_moves_most": "H", "hydrogen": [{"nearest_O_Å": 1.511, "its_metals": "Zn at 1.78 Å (3 O), In at 2.18 Å (5 O)", "Bader_charge_e": -0.04}], "atoms_within_3.5_Å_of_the_moving_H_xyz": "H 0.00 0.00 0.00; O -0.26 0.08 -1.49; Zn 0.53 1.13 1.26; In -2.17 0.17 -0.02; O 1.38 -1.92 -0.36; O 1.11 2.28 -0.29; Zn -0.33 2.07 -1.58; O -1.72 2.23 0.22; In -0.36 -2.81 0.21; O -2.04 -1.87 -0.75; Zn 2.41 -1.20 0.98; Zn 1.42 0.02 -2.62; Zn -1.08 -1.50 -2.50; O 2.39 0.56 1.99; O -2.84 -0.39 1.91; O -0.58 -2.46 2.39", "imaginary_wavenumber_cm⁻¹": 1277}, "end": {"hydrogen_is": "a hydroxyl", "hydrogen": [{"nearest_O_Å": 1.008, "next_O_Å": 1.64, "between_those_O_Å": 2.61, "nearest_O's_metals": "Zn at 2.02 Å (4 O), Zn at 2.03 Å (4 O), Zn at 2.08 Å (4 O)", "Bader_charge_e": 0.62}], "trapped_electrons": {"of_the_highest_filled_level": "Zn with 3 O has 19% (and gains 0.47 e), In with 5 O has 13% (and gains 0.42 e)", "closest_of_those_metals": "Zn–In at 2.75 Å, against 3.19 in the perfect film"}}, "end_over_the_start_eV": {"r²SCAN": -0.44, "HSE06": -0.53, "DD-PBE0": -0.5, "HISS": -0.29, "HSE06, relaxed": -0.54}, "barrier_eV": {"r²SCAN": 1.36, "HSE06": 1.47, "DD-PBE0": 1.5, "HISS": 1.79, "HSE06, relaxed": 1.46}, "barrier's_range_across_methods": {"eV": 0.43, "percent_of_their_mean": 28}, "zero-point_change_eV": -0.09, "rates": {"100 °C": {"prefactor_THz": 680.0, "log10_of_the_rate_per_second": {"r²SCAN": -3.5, "HSE06": -5.0, "DD-PBE0": -5.4, "HISS": -9.3, "HSE06, relaxed": -4.9}, "range_in_decades": 5.8, "H's_rate_over_D's": 4.1}, "250 °C": {"prefactor_THz": 200.0, "log10_of_the_rate_per_second": {"r²SCAN": 1.2, "HSE06": 0.1, "DD-PBE0": -0.1, "HISS": -2.9, "HSE06, relaxed": 0.2}, "range_in_decades": 4.1, "H's_rate_over_D's": 2.2}, "400 °C": {"prefactor_THz": 130.0, "log10_of_the_rate_per_second": {"r²SCAN": 3.9, "HSE06": 3.1, "DD-PBE0": 2.9, "HISS": 0.7, "HSE06, relaxed": 3.2}, "range_in_decades": 3.2, "H's_rate_over_D's": 1.8}}}]}], "note_on_the_runs": "A run of rough relaxations has up to four, with the time of all and the steps of the longest.", "run_times": ["rough r²SCAN relaxations of a search, in our DFT code, 9 runs (168 atoms): 308 to 595 s each on 8 vCPUs (AMD EPYC).", "rough r²SCAN bands, with their saddles and descents, in our DFT code, 29 runs (168 atoms): 106 to 2,321 s each on 8 vCPUs (AMD EPYC).", "r²SCAN saddle search and single point, in our DFT code, 4 runs (168 atoms): 235 to 295 s each on 8 vCPUs (AMD EPYC).", "single points in HSE06, DD-PBE0, HISS, with the search for lower states, in our DFT code, 6 runs (168 atoms): 38 to 121 s each on one H200.", "HSE06 saddle search and single point, in our DFT code, 3 runs (168 atoms): 29 to 39 s each on one H200.", "r²SCAN relaxation and single point, in our DFT code, 3 runs (168 atoms): 229 to 291 s each on 8 vCPUs (AMD EPYC).", "HSE06 relaxation and single point, in our DFT code, 3 runs (168 atoms): 24 to 32 s each on one H200.", "the whole cell's rough r²SCAN force constants, by finite differences, in our DFT code, 4 runs (168 atoms): 174 to 234 s each on one H200."]}